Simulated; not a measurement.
{"formula": "MgIr3(SO4)6", "space_group": "R3", "property": "Bader charges", "method": {"name": "r²SCAN, with Bader's analysis of the density", "program": "our DFT code", "known_error": "In our tests on over 100 crystals, our DFT code's and VASP's mean charges of an element differed by 0.01 e in the median, and by about 0.3 e at most, in perchlorates, where our DFT code's match a calculation with all the electrons."}, "notes": ["Sites are numbered by element in the order of the structure's list, and are given only where an element's atoms differ by 0.05 e or more.", "A Bader charge is not an oxidation state: in a salt it's usually smaller, and in an alloy it also counts how the atoms share the space.", "Our own script averages the atoms' charges, and gives any maximum of the density on a bond between two like atoms of a non-metal or metalloid to those atoms.", "Electrons between the atoms, as in an electride, count as an atom's unless the density has a maximum there.", "The values leave out spin–orbit coupling.", "The remaining notes are on the crystal's structure and ground state.", "Without a U, r²SCAN can turn an insulating oxide or halide with moments into a metal.", "r²SCAN can give a metal moments that are too large, or that the real one lacks, and can choose the wrong order."], "caution": "The crystal's structure or ground state is in some doubt; see the notes after the results.", "structure": {"cell": {"a": 8.137, "c": 22.335}, "sites": [["Mg", "3a", 0, 0, 0.0001], ["Ir", "3a", 0, 0, 0.2063], ["Ir", "3a", 0, 0, 0.5128], ["Ir", "3a", 0, 0, 0.714], ["S", "9b", 0.0006, 0.2966, 0.6075], ["S", "9b", 0.043, 0.6683, 0.7764], ["O", "9b", 0.0102, 0.8041, 0.0545], ["O", "9b", 0.0558, 0.2218, 0.9443], ["O", "9b", 0.0947, 0.2355, 0.5613], ["O", "9b", 0.0955, 0.535, 0.9259], ["O", "9b", 0.1184, 0.4555, 0.333], ["O", "9b", 0.1685, 0.7185, 0.4372], ["O", "9b", 0.1866, 0.7627, 0.8253], ["O", "9b", 0.1967, 0.762, 0.1267]], "relaxed_in": "r²SCAN", "starting_structure": "a guess, made by putting other elements into another crystal's structure, and relaxing or resizing it with learned potentials"}, "values": {"mean_charges_e": {"Mg": 1.8, "Ir": 1.78, "S": 4.09, "O": -1.32}, "charges_of_unlike_sites_e": {"Ir1": 1.72, "Ir2": 1.87, "Ir3": 1.76, "O1": -1.44, "O2": -1.42, "O3": -1.26, "O4": -1.29, "O5": -1.32, "O6": -1.28, "O7": -1.27, "O8": -1.28}, "mean_basin_volumes_Å3": {"Mg": 4.6, "Ir": 13.2, "S": 3.5, "O": 14.4}}, "ground_state": {"method": "r²SCAN", "program": "our DFT code", "energy_above_hull_meV_per_atom": 0, "magnetic_order": "ferromagnetic"}, "notes_on_the_results": {"notes": ["The basins leave out 4% of the cell, where the density is under 0.001 electrons per bohr³.", "The remaining notes are on the crystal's structure and ground state.", "The Ir ions lie on a symmetry axis and, by a rough count from the net moment, may have their d level partly filled. Uniform strains that split it led to no clearly lower state, but no run started from a Jahn–Teller distortion that alternates from ion to ion. So r²SCAN could have missed a gap that needs such a distortion, or an order of the orbitals or charges.", "The ground state's Fermi level lies less than 0.1 eV below a gap of about 2.4 eV, with 1 hole between them for every 34 atoms. A functional without exact exchange, or a high symmetry, can spread out a carrier that the real crystal traps.", "Spin–orbit coupling takes the ground state's density of states at the Fermi level from 0.26 to 0.42 per eV per atom.", "Spin–orbit coupling takes the ground state's largest spin moment from 0.27 to 0.13 μB."]}, "run_times": {"this_property": ["Our DFT code, r²SCAN single point with Bader charges (34 atoms, 6×6×6 k-mesh, spin-polarised): 3.2 min on 16 vCPUs (AMD EPYC)."]}}